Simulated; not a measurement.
{"series": "Thermal ALD from MoF5 and Si2H6", "what_changes": "the film or its face", "about": "These values are gathered from the members' own records, and the series may have further members that aren't given here. A pair of members is compared in the methods that have both. The methods disagree on it if two put it in opposite orders, each by more than any stated margin, and it's otherwise too close to tell if one is within that margin. Signs are counted likewise. A percentage is null where the mean size is within the margin. Agreement between methods doesn't show that they're right.", "quantities": [{"quantity": "the lowest temperature at which the film grows, limited or not, in K", "methods_and_checks": ["Our own mean-field simulations of thermal ALD on one face of the film, every 25 °C from 50 to 650 °C, with rate constants from plane-wave DFT: rev-vdW-DF2's structures and vibrations, and each functional's single points. The model has only the film's own surface and buries free carbon only where a quantity says so, so it can miss the decomposition that ends a real window. It assumes that by-products never return, so that an uphill cycle can run, that a dose of Si or B limits itself, and that just one layer of a compound film can react in a cycle, and mixes freely. It also assumes that H and a co-reactant's own species don't crowd the precursor's, though in DFT's layers they do. Many windows rest on that, so a note gives rev-vdW-DF2's value with shared crowding where it differs. Each cycle has its own list of steps, whose choice can change a carbon-bearing precursor's growth hundreds of times, and decide whether there is any. A full layer can jam, since a step's products need their whole size in it, which can give a false lack of growth. Growth can be very sensitive to those sizes: making one residue 7% smaller cut one cycle's a hundredfold, and giving fragments that differ only in H their own sizes, in place of one, moved some onsets by over 200 K, in several functionals alike. Growth counts as the film's where it's near its composition, the precursor doesn't go on depositing with its residues, and no one foreign solid stays favoured, with over one atom a nm² of its foreign elements on the face, through all the doses (in unlimited growth, the precursor's) of the last cycle, or of most of the last ones where they swing. One usually is after some dose, so a real film may be impure. Growth doesn't count as self-limited where a longer dose of the precursor, or of a co-reactant with Al or Zn, was found to raise the deposit steeply, to several layers. All four functionals put every checked deposition from a halide, a carbonyl or RuO4 too far uphill, by about half of its enthalpy's mean size, so a lack of growth, or etching, may be false even where they agree. This model missed our pass mark against published processes (70% of each outcome right, and temperatures within 50 K, better than guessing their median and 75% in order). So did an earlier version, whose cases guided its changes. It ran at its own doses, on flat faces, and is fitted to no case, but wasn't built blind to any. Growth counted, self-limited or not, at any temperature that the paper tried, unless one foreign solid stayed favoured. The figures are rev-vdW-DF2's. Its new cases are too few for a pass. Of 6 processes that grew the metal, it grew it in 3, but all of those are just old cases with one more dose. In 6 that grew an oxide or a nitride, it grew no metal, but nothing else either. For 7 precursors, its temperatures of decomposition were a mean 219 K from the published ones (42% of the absolute temperature; +162 K with its sign), or 120 K (23%; +40 K) if their carbon can become graphite, against 85 K for guessing their median. Many of the published ones are only upper bounds, and one is disputed. On the old cases, which are no test of the changes, it grew the metal in 19 of the 24 that did (RPBE in 4, and rev-vdW-DF2 in 2 if every adsorbate crowds every other), and wrongly in 3 of the 11 that didn't. It was off by 78 K (16%; +58 K) in 18 lowest reported temperatures of growth, against 47 K for guessing, and by 267 K (50%; +255 K) in 8 of decomposition, or 126 K (24%; +37 K) with graphite, against 86 K. Temperatures outside 50 to 650 °C count as those ends, and without graphite 9 of the 15 precursors didn't decompose below 650 °C. Most of the processes that grew the metal burn the ligands of Ru, Rh or Ir, and none confirms the model's growth from a chloride, or of a silicide or an aluminide. The model also missed our pass mark on published processes for Co, Cu, Ni, Pt, W and four nitrides, with no silicide or aluminide among them. They were listed beforehand, but the model was then changed after runs on closely related cycles, and a few weren't calculated. In rev-vdW-DF2 it grew the metal in 13 of 15 that did (7 if every adsorbate crowds every other, and 4 in RPBE), though two of those were only a Cu precursor's own decomposition. The count stayed at 13 until more of nitrogen's steps were added, which made it 14, but that came after these results had been seen, so the gain is no test. It grew the metal in just 2 of 12 more that had been set aside as poorer tests. It grew a conducting nitride in 2 of 10 that did, and only from 450 °C. Of 28 that gave an oxide, another nitride or nothing, it wrongly grew the conductor in 11 (4 with that crowding), and nothing in 14. With O₂ or O₃ as the only co-reactant, all 12 processes of Co, Cu, Ni and W really gave oxides, but it gave the metal in 7. It was off by a mean 122 K (23% of the absolute temperature; +89 K with its sign) in 11 lowest reported temperatures of growth, most of all on the nitrides, against 79 K for guessing their median. In 11 temperatures of decomposition, many only bounds and none on Cu or Ni, it was off by 264 K (51%; +264 K), or 135 K (26%; +84 K) with graphite, against 66 K. Those figures count as 650 °C the 2 that didn't grow below that, and the 7 that didn't decompose (1 with graphite)."], "members": [{"member": "Mo(110)", "note": "With shared crowding, 423 K. The cycles already deposit from 323 K in rev-vdW-DF2 (solid Mo3Si), 323 K in r²SCAN+rVV10 (solid Mo3Si) and 323 K in optB88-vdW (solid Mo3Si), and only the favouring of that solid keeps this from counting. How much of it would form wasn't calculated. At 250 °C rev-vdW-DF2 favours solid MoSi2 after Si2H6, by 0.51 eV an atom. The model keeps such atoms on top, for another dose to remove, so a real film may be less pure, or that solid. That rate is an upper bound, and the pressure can be several powers of ten off, so any etching, onset or end of growth there is unsure.", "r²SCAN+rVV10": 373.0, "RPBE": 423.0}, {"member": "Mo₃Si(110)", "note": "None up to 923 K in rev-vdW-DF2, r²SCAN+rVV10, optB88-vdW and RPBE. That rate is an upper bound, and the pressure can be several powers of ten off, so any etching, onset or end of growth there is unsure. In rev-vdW-DF2 at 175 to 400 °C a dose converts or removes nearly all of the main solid in the one layer within reach, so with a deeper reach it might go on. Near or below the simulated amounts of F*, DFT's layers rebuild the face or react, so their saturation is unsure, and a real face may go on reacting."}, {"member": "Mo₅Si₃(110)", "note": "None up to 923 K in rev-vdW-DF2, r²SCAN+rVV10, optB88-vdW and RPBE. Any metal from the precursor by itself grows at this compound face's rates, though it would soon cover the face, so such growth may be false. That rate is an upper bound, and the pressure can be several powers of ten off, so any etching, onset or end of growth there is unsure. Growth counts as self-limited at 300 to 650 °C in r²SCAN+rVV10, though it's unlimited at a lower temperature. Only thresholds tell the two apart, so it may still rise in step with the dose. At 250 °C in rev-vdW-DF2 the cycles don't settle, but swing, and their mean is given. Such swings need the model's uniform layer, and may not be real. In rev-vdW-DF2 at 250 to 400 °C a dose converts or removes nearly all of the main solid in the one layer within reach, so with a deeper reach it might go on. Near or below the simulated amounts of F*, DFT's layers rebuild the face or react, so their saturation is unsure, and a real face may go on reacting."}, {"member": "hexagonal MoSi₂(10-11)", "note": "None up to 923 K in RPBE. With shared crowding, 623 K. That rate is an upper bound, and the pressure can be several powers of ten off, so any etching, onset or end of growth there is unsure. In rev-vdW-DF2 at 125 to 400 °C a dose converts or removes nearly all of the main solid in the one layer within reach, so with a deeper reach it might go on. Near or below the simulated amounts of F*, DFT's layers rebuild the face or react, so their saturation is unsure, and a real face may go on reacting.", "r²SCAN+rVV10": 448.0}, {"member": "tetragonal MoSi₂(110)", "note": "Any metal from the precursor by itself grows at this compound face's rates, though it would soon cover the face, so such growth may be false. That rate is an upper bound, and the pressure can be several powers of ten off, so any etching, onset or end of growth there is unsure. In rev-vdW-DF2 at 175 to 400 °C a dose converts or removes nearly all of the main solid in the one layer within reach, so with a deeper reach it might go on.", "rev-vdW-DF2": 373.0, "r²SCAN+rVV10": 423.0, "RPBE": 398.0}, {"member": "tetragonal MoSi₂(112)", "note": "None up to 923 K in RPBE. With shared crowding, none. Any metal from the precursor by itself grows at this compound face's rates, though it would soon cover the face, so such growth may be false. That rate is an upper bound, and the pressure can be several powers of ten off, so any etching, onset or end of growth there is unsure. Only thresholds tell the two apart, so it may still rise in step with the dose. In rev-vdW-DF2 at 400 °C a dose converts or removes nearly all of the main solid in the one layer within reach, so with a deeper reach it might go on. Near or below the simulated amounts of F* and Si*, DFT's layers rebuild the face or react, so their saturation is unsure, and a real face may go on reacting.", "rev-vdW-DF2": 598.0, "r²SCAN+rVV10": 548.0, "optB88-vdW": 548.0}]}, {"quantity": "the lowest temperature at which the precursor by itself goes on depositing its metal, or a carbide, nitride, oxide or phosphide of it, in K", "methods_and_checks": ["Our own mean-field simulations of thermal ALD on one face of the film, every 25 °C from 50 to 650 °C, with rate constants from plane-wave DFT: rev-vdW-DF2's structures and vibrations, and each functional's single points. The model has only the film's own surface and buries free carbon only where a quantity says so, so it can miss the decomposition that ends a real window. It assumes that by-products never return, so that an uphill cycle can run, that a dose of Si or B limits itself, and that just one layer of a compound film can react in a cycle, and mixes freely. It also assumes that H and a co-reactant's own species don't crowd the precursor's, though in DFT's layers they do. Many windows rest on that, so a note gives rev-vdW-DF2's value with shared crowding where it differs. Each cycle has its own list of steps, whose choice can change a carbon-bearing precursor's growth hundreds of times, and decide whether there is any. A full layer can jam, since a step's products need their whole size in it, which can give a false lack of growth. Growth can be very sensitive to those sizes: making one residue 7% smaller cut one cycle's a hundredfold, and giving fragments that differ only in H their own sizes, in place of one, moved some onsets by over 200 K, in several functionals alike. Growth counts as the film's where it's near its composition, the precursor doesn't go on depositing with its residues, and no one foreign solid stays favoured, with over one atom a nm² of its foreign elements on the face, through all the doses (in unlimited growth, the precursor's) of the last cycle, or of most of the last ones where they swing. One usually is after some dose, so a real film may be impure. Growth doesn't count as self-limited where a longer dose of the precursor, or of a co-reactant with Al or Zn, was found to raise the deposit steeply, to several layers. All four functionals put every checked deposition from a halide, a carbonyl or RuO4 too far uphill, by about half of its enthalpy's mean size, so a lack of growth, or etching, may be false even where they agree. This model missed our pass mark against published processes (70% of each outcome right, and temperatures within 50 K, better than guessing their median and 75% in order). So did an earlier version, whose cases guided its changes. It ran at its own doses, on flat faces, and is fitted to no case, but wasn't built blind to any. Growth counted, self-limited or not, at any temperature that the paper tried, unless one foreign solid stayed favoured. The figures are rev-vdW-DF2's. Its new cases are too few for a pass. Of 6 processes that grew the metal, it grew it in 3, but all of those are just old cases with one more dose. In 6 that grew an oxide or a nitride, it grew no metal, but nothing else either. For 7 precursors, its temperatures of decomposition were a mean 219 K from the published ones (42% of the absolute temperature; +162 K with its sign), or 120 K (23%; +40 K) if their carbon can become graphite, against 85 K for guessing their median. Many of the published ones are only upper bounds, and one is disputed. On the old cases, which are no test of the changes, it grew the metal in 19 of the 24 that did (RPBE in 4, and rev-vdW-DF2 in 2 if every adsorbate crowds every other), and wrongly in 3 of the 11 that didn't. It was off by 78 K (16%; +58 K) in 18 lowest reported temperatures of growth, against 47 K for guessing, and by 267 K (50%; +255 K) in 8 of decomposition, or 126 K (24%; +37 K) with graphite, against 86 K. Temperatures outside 50 to 650 °C count as those ends, and without graphite 9 of the 15 precursors didn't decompose below 650 °C. Most of the processes that grew the metal burn the ligands of Ru, Rh or Ir, and none confirms the model's growth from a chloride, or of a silicide or an aluminide. The model also missed our pass mark on published processes for Co, Cu, Ni, Pt, W and four nitrides, with no silicide or aluminide among them. They were listed beforehand, but the model was then changed after runs on closely related cycles, and a few weren't calculated. In rev-vdW-DF2 it grew the metal in 13 of 15 that did (7 if every adsorbate crowds every other, and 4 in RPBE), though two of those were only a Cu precursor's own decomposition. The count stayed at 13 until more of nitrogen's steps were added, which made it 14, but that came after these results had been seen, so the gain is no test. It grew the metal in just 2 of 12 more that had been set aside as poorer tests. It grew a conducting nitride in 2 of 10 that did, and only from 450 °C. Of 28 that gave an oxide, another nitride or nothing, it wrongly grew the conductor in 11 (4 with that crowding), and nothing in 14. With O₂ or O₃ as the only co-reactant, all 12 processes of Co, Cu, Ni and W really gave oxides, but it gave the metal in 7. It was off by a mean 122 K (23% of the absolute temperature; +89 K with its sign) in 11 lowest reported temperatures of growth, most of all on the nitrides, against 79 K for guessing their median. In 11 temperatures of decomposition, many only bounds and none on Cu or Ni, it was off by 264 K (51%; +264 K), or 135 K (26%; +84 K) with graphite, against 66 K. Those figures count as 650 °C the 2 that didn't grow below that, and the 7 that didn't decompose (1 with graphite)."], "members": [{"member": "Mo(110)", "note": "None up to 923 K in rev-vdW-DF2 and RPBE. That rate is an upper bound, and the pressure can be several powers of ten off, so any etching, onset or end of growth there is unsure.", "r²SCAN+rVV10": 448.0, "optB88-vdW": 423.0}, {"member": "Mo₃Si(110)", "note": "None up to 923 K in rev-vdW-DF2, r²SCAN+rVV10, optB88-vdW and RPBE. That rate is an upper bound, and the pressure can be several powers of ten off, so any etching, onset or end of growth there is unsure. Near or below the simulated amounts of F*, DFT's layers rebuild the face or react, so their saturation is unsure, and a real face may go on reacting."}, {"member": "Mo₅Si₃(110)", "note": "None up to 923 K in rev-vdW-DF2, optB88-vdW and RPBE. Any metal from the precursor by itself grows at this compound face's rates, though it would soon cover the face, so such growth may be false. That rate is an upper bound, and the pressure can be several powers of ten off, so any etching, onset or end of growth there is unsure. Near or below the simulated amounts of F*, DFT's layers rebuild the face or react, so their saturation is unsure, and a real face may go on reacting.", "r²SCAN+rVV10": 523.0}, {"member": "hexagonal MoSi₂(10-11)", "note": "None up to 923 K in rev-vdW-DF2, r²SCAN+rVV10, optB88-vdW and RPBE. That rate is an upper bound, and the pressure can be several powers of ten off, so any etching, onset or end of growth there is unsure. Near or below the simulated amounts of F*, DFT's layers rebuild the face or react, so their saturation is unsure, and a real face may go on reacting."}, {"member": "tetragonal MoSi₂(110)", "note": "None up to 923 K in r²SCAN+rVV10 and RPBE. Any metal from the precursor by itself grows at this compound face's rates, though it would soon cover the face, so such growth may be false. That rate is an upper bound, and the pressure can be several powers of ten off, so any etching, onset or end of growth there is unsure.", "rev-vdW-DF2": 698.0, "optB88-vdW": 698.0}, {"member": "tetragonal MoSi₂(112)", "note": "None up to 923 K in RPBE. Perhaps lower in rev-vdW-DF2 and optB88-vdW. Any metal from the precursor by itself grows at this compound face's rates, though it would soon cover the face, so such growth may be false. That rate is an upper bound, and the pressure can be several powers of ten off, so any etching, onset or end of growth there is unsure. Near or below the simulated amounts of F*, DFT's layers rebuild the face or react, so their saturation is unsure, and a real face may go on reacting.", "rev-vdW-DF2": 323.0, "r²SCAN+rVV10": 398.0, "optB88-vdW": 323.0}], "agreement": {"margin": 25.0, "all methods": {"on_each_member's_sign": {"agree": 3, "disagree": 0}, "on_each_pair's_order": {"agree": 2, "disagree": 0}}, "optB88-vdW against r²SCAN+rVV10": {"on_each_member's_sign": {"agree": 2, "disagree": 0}, "on_each_pair's_order": {"agree": 1, "disagree": 0}, "mean_difference": -50.0, "mean_absolute_difference_as_percent_of_the_mean_size": 11.8}}}, {"quantity": "the width of the film's window of self-limited growth up to 400 °C, in K (25 for each temperature in it)", "methods_and_checks": ["Our own mean-field simulations of thermal ALD on one face of the film, every 25 °C from 50 to 650 °C, with rate constants from plane-wave DFT: rev-vdW-DF2's structures and vibrations, and each functional's single points. The model has only the film's own surface and buries free carbon only where a quantity says so, so it can miss the decomposition that ends a real window. It assumes that by-products never return, so that an uphill cycle can run, that a dose of Si or B limits itself, and that just one layer of a compound film can react in a cycle, and mixes freely. It also assumes that H and a co-reactant's own species don't crowd the precursor's, though in DFT's layers they do. Many windows rest on that, so a note gives rev-vdW-DF2's value with shared crowding where it differs. Each cycle has its own list of steps, whose choice can change a carbon-bearing precursor's growth hundreds of times, and decide whether there is any. A full layer can jam, since a step's products need their whole size in it, which can give a false lack of growth. Growth can be very sensitive to those sizes: making one residue 7% smaller cut one cycle's a hundredfold, and giving fragments that differ only in H their own sizes, in place of one, moved some onsets by over 200 K, in several functionals alike. Growth counts as the film's where it's near its composition, the precursor doesn't go on depositing with its residues, and no one foreign solid stays favoured, with over one atom a nm² of its foreign elements on the face, through all the doses (in unlimited growth, the precursor's) of the last cycle, or of most of the last ones where they swing. One usually is after some dose, so a real film may be impure. Growth doesn't count as self-limited where a longer dose of the precursor, or of a co-reactant with Al or Zn, was found to raise the deposit steeply, to several layers. All four functionals put every checked deposition from a halide, a carbonyl or RuO4 too far uphill, by about half of its enthalpy's mean size, so a lack of growth, or etching, may be false even where they agree. This model missed our pass mark against published processes (70% of each outcome right, and temperatures within 50 K, better than guessing their median and 75% in order). So did an earlier version, whose cases guided its changes. It ran at its own doses, on flat faces, and is fitted to no case, but wasn't built blind to any. Growth counted, self-limited or not, at any temperature that the paper tried, unless one foreign solid stayed favoured. The figures are rev-vdW-DF2's. Its new cases are too few for a pass. Of 6 processes that grew the metal, it grew it in 3, but all of those are just old cases with one more dose. In 6 that grew an oxide or a nitride, it grew no metal, but nothing else either. For 7 precursors, its temperatures of decomposition were a mean 219 K from the published ones (42% of the absolute temperature; +162 K with its sign), or 120 K (23%; +40 K) if their carbon can become graphite, against 85 K for guessing their median. Many of the published ones are only upper bounds, and one is disputed. On the old cases, which are no test of the changes, it grew the metal in 19 of the 24 that did (RPBE in 4, and rev-vdW-DF2 in 2 if every adsorbate crowds every other), and wrongly in 3 of the 11 that didn't. It was off by 78 K (16%; +58 K) in 18 lowest reported temperatures of growth, against 47 K for guessing, and by 267 K (50%; +255 K) in 8 of decomposition, or 126 K (24%; +37 K) with graphite, against 86 K. Temperatures outside 50 to 650 °C count as those ends, and without graphite 9 of the 15 precursors didn't decompose below 650 °C. Most of the processes that grew the metal burn the ligands of Ru, Rh or Ir, and none confirms the model's growth from a chloride, or of a silicide or an aluminide. The model also missed our pass mark on published processes for Co, Cu, Ni, Pt, W and four nitrides, with no silicide or aluminide among them. They were listed beforehand, but the model was then changed after runs on closely related cycles, and a few weren't calculated. In rev-vdW-DF2 it grew the metal in 13 of 15 that did (7 if every adsorbate crowds every other, and 4 in RPBE), though two of those were only a Cu precursor's own decomposition. The count stayed at 13 until more of nitrogen's steps were added, which made it 14, but that came after these results had been seen, so the gain is no test. It grew the metal in just 2 of 12 more that had been set aside as poorer tests. It grew a conducting nitride in 2 of 10 that did, and only from 450 °C. Of 28 that gave an oxide, another nitride or nothing, it wrongly grew the conductor in 11 (4 with that crowding), and nothing in 14. With O₂ or O₃ as the only co-reactant, all 12 processes of Co, Cu, Ni and W really gave oxides, but it gave the metal in 7. It was off by a mean 122 K (23% of the absolute temperature; +89 K with its sign) in 11 lowest reported temperatures of growth, most of all on the nitrides, against 79 K for guessing their median. In 11 temperatures of decomposition, many only bounds and none on Cu or Ni, it was off by 264 K (51%; +264 K), or 135 K (26%; +84 K) with graphite, against 66 K. Those figures count as 650 °C the 2 that didn't grow below that, and the 7 that didn't decompose (1 with graphite)."], "members": [{"member": "Mo(110)", "note": "At 250 °C rev-vdW-DF2 favours solid MoSi2 after Si2H6, by 0.51 eV an atom. The model keeps such atoms on top, for another dose to remove, so a real film may be less pure, or that solid. That rate is an upper bound, and the pressure can be several powers of ten off, so any etching, onset or end of growth there is unsure."}, {"member": "Mo₃Si(110)", "note": "That rate is an upper bound, and the pressure can be several powers of ten off, so any etching, onset or end of growth there is unsure. In rev-vdW-DF2 at 175 to 400 °C a dose converts or removes nearly all of the main solid in the one layer within reach, so with a deeper reach it might go on. Near or below the simulated amounts of F*, DFT's layers rebuild the face or react, so their saturation is unsure, and a real face may go on reacting.", "rev-vdW-DF2": 0.0, "r²SCAN+rVV10": 0.0, "optB88-vdW": 0.0, "RPBE": 0.0}, {"member": "Mo₅Si₃(110)", "note": "Any metal from the precursor by itself grows at this compound face's rates, though it would soon cover the face, so such growth may be false. That rate is an upper bound, and the pressure can be several powers of ten off, so any etching, onset or end of growth there is unsure. Growth counts as self-limited at 300 to 650 °C in r²SCAN+rVV10, though it's unlimited at a lower temperature. Only thresholds tell the two apart, so it may still rise in step with the dose. At 250 °C in rev-vdW-DF2 the cycles don't settle, but swing, and their mean is given. Such swings need the model's uniform layer, and may not be real. In rev-vdW-DF2 at 250 to 400 °C a dose converts or removes nearly all of the main solid in the one layer within reach, so with a deeper reach it might go on. Near or below the simulated amounts of F*, DFT's layers rebuild the face or react, so their saturation is unsure, and a real face may go on reacting.", "rev-vdW-DF2": 0.0, "r²SCAN+rVV10": 0.0, "optB88-vdW": 0.0, "RPBE": 0.0}, {"member": "hexagonal MoSi₂(10-11)", "note": "With shared crowding, 75 K. That rate is an upper bound, and the pressure can be several powers of ten off, so any etching, onset or end of growth there is unsure. In rev-vdW-DF2 at 125 to 400 °C a dose converts or removes nearly all of the main solid in the one layer within reach, so with a deeper reach it might go on. Near or below the simulated amounts of F*, DFT's layers rebuild the face or react, so their saturation is unsure, and a real face may go on reacting.", "r²SCAN+rVV10": 250.0, "RPBE": 0.0}, {"member": "tetragonal MoSi₂(110)", "note": "Any metal from the precursor by itself grows at this compound face's rates, though it would soon cover the face, so such growth may be false. That rate is an upper bound, and the pressure can be several powers of ten off, so any etching, onset or end of growth there is unsure. In rev-vdW-DF2 at 175 to 400 °C a dose converts or removes nearly all of the main solid in the one layer within reach, so with a deeper reach it might go on.", "RPBE": 175.0}, {"member": "tetragonal MoSi₂(112)", "note": "Any metal from the precursor by itself grows at this compound face's rates, though it would soon cover the face, so such growth may be false. That rate is an upper bound, and the pressure can be several powers of ten off, so any etching, onset or end of growth there is unsure. Only thresholds tell the two apart, so it may still rise in step with the dose. In rev-vdW-DF2 at 400 °C a dose converts or removes nearly all of the main solid in the one layer within reach, so with a deeper reach it might go on. Near or below the simulated amounts of F* and Si*, DFT's layers rebuild the face or react, so their saturation is unsure, and a real face may go on reacting.", "rev-vdW-DF2": 0.0, "RPBE": 0.0}]}]}